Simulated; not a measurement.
{"formula": "Rb2InP2S7", "space_group": "C2/m", "property": "orbital make-up of the electronic states", "method": {"name": "r²SCAN+rVV10, with Löwdin's projections of the states", "program": "our DFT code", "known_error": "In our tests on 61 crystals, our DFT code and VASP agreed within 0.05 eV on a centre and 1 point on a share nine times in ten, but another choice of orbitals often changes a share by 10 to 60% of itself, and typically moves a centre by 0.1 eV, or by 0.3 for an early metal's d and 0.7 for a metal's p."}, "notes": ["Our DFT code projects the states on free atoms' orbitals, made orthogonal by Löwdin's method, and our own script averages over energy, so counts and shares are approximate.", "A shell's centre is the mean energy of the middle 80% of its filled states, over all its element's atoms, and its marks are the means around their 10% and 90% points. Its count includes its share of the bonds, so a formally empty shell has one too.", "Energies are from the valence-band top, and states are counted down to −17 eV. A shell may have gaps between its marks, so its centre is a mean and needn't be a level. Weight in a distant band can pull a mark far out, and the centre too.", "The shares of the highest filled and the lowest empty state are means over any states that are degenerate with them. Those within 0.3 eV can differ, since a flatter band nearby can outweigh that state.", "The rest of the states lies in shells that aren't named, such as most elements' outer s, or in no orbital, as between the atoms. Most metals' empty p shells aren't projected on, so their neighbours' counts and shares take in part of that weight.", "These states are calculated without spin–orbit coupling, which would split In 5p and Rb 4p.", "The remaining notes are on the crystal's structure and ground state.", "The gap in r²SCAN+rVV10 is typically 20 to 30% too narrow, by our tests."], "structure": {"cell": {"a": 14.631, "b": 10.745, "c": 8.699, "beta": 110.15}, "sites": [["Rb", "8j", 0.1711, 0.213, 0.6605], ["In", "4g", 0, 0.3107, 0], ["P", "4i", 0.0587, 0, 0.9413], ["P", "4i", 0.3914, 0, 0.6825], ["S", "4i", 0.0008, 0, 0.6995], ["S", "4i", 0.2738, 0, 0.4804], ["S", "4i", 0.3614, 0, 0.9026], ["S", "8j", 0.0283, 0.3403, 0.3034], ["S", "8j", 0.1408, 0.1544, 0.0381]], "relaxed_in": "r²SCAN+rVV10", "starting_structure": "a guess, made by putting other elements into another crystal's structure, and relaxing or resizing it with learned potentials"}, "values": {"filled_shells": {"Rb 4p": {"electrons_per_atom": 6.0, "centre_eV": -9.99, "lower_mark_eV": -10.1, "upper_mark_eV": -9.9}, "In 5s": {"electrons_per_atom": 0.9, "centre_eV": -6.12, "lower_mark_eV": -12.5, "upper_mark_eV": -3.8}, "In 5p": {"electrons_per_atom": 1.6, "centre_eV": null, "lower_mark_eV": null, "upper_mark_eV": -1.8}, "P 3p": {"electrons_per_atom": 2.9, "centre_eV": null, "lower_mark_eV": null, "upper_mark_eV": -3.3}, "S 3p": {"electrons_per_atom": 4.6, "centre_eV": -2.12, "lower_mark_eV": -5.7, "upper_mark_eV": -0.4}}, "shares_within_0.3_eV_of_the_valence_band_top_percent": {"S 3p": 96, "P 3p": 1, "the rest": 3}, "shares_within_0.3_eV_of_the_conduction_band_bottom_percent": {"S 3p": 39, "In 5s": 34, "P 3p": 6, "In 5p": 1, "the rest": 19}, "shares_of_the_highest_filled_state_percent": {"S 3p": 98, "the rest": 1}, "shares_of_the_lowest_empty_state_percent": {"S 3p": 35, "In 5s": 35, "P 3p": 6, "In 5p": 1, "the rest": 23}}, "ground_state": {"method": "r²SCAN+rVV10", "program": "our DFT code", "energy_above_hull_meV_per_atom": 0, "magnetic_order": "none"}, "notes_on_the_results": {"notes": ["Part of In 5p lies far down, among the s bands, which pull its lower mark down to −14.3 eV, and can pull its centre too, which comes out at −6.07 eV, so neither is given as a value.", "Part of P 3p lies far down, among the s bands, which pull its lower mark down to −12.8 eV, and can pull its centre too, which comes out at −7.15 eV, so neither is given as a value.", "The highest energy at which Rb 4p holds most of the states is −9.89 eV, and the next band begins 0.70 eV above that."]}, "run_times": {"this_property": ["Our DFT code, r²SCAN+rVV10 single point with density of states (24 atoms, 3×3×3 k-mesh, 7×7×7 k-mesh for the density of states): 1.9 min on 16 vCPUs (Intel Xeon)."]}}